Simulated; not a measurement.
{"title": "B dissolved in Mo, between its sites and at its vacancies", "series": ["B in elemental metals, at vacancies", "B in elemental metals, between the sites", "Light impurities in Mo, at vacancies", "Light impurities in Mo, between the sites"], "method": "Plane-wave PAW DFT in VASP 6.6.1, in a neutral periodic cell of the ideal crystal, of fixed size, with no spin–orbit coupling. The supercells have no spin, though PBEsol tested the guest's main structures for a moment. The learned potentials PET-OMat-S 1.0 and PET-MAD-S 1.6 proposed structures and shaped the optimiser's steps, and give none of the values. r²SCAN relaxed them with quicker settings: a coarse 2×2×2 k-mesh, a smearing of 0.2 eV, a cutoff of 400 eV, and softer PAW datasets, some with fewer semicore shells. Those also gave the guest's force constants, by central differences with the host held still. Its final energies are single points at 500 eV, with the recommended or harder datasets, on a 5×5×5 mesh in the coarse mesh's density (Harris's energy), extrapolated from a smearing of 0.1 eV to none. For those each structure was given any symmetry that it had within 0.1 Å, and stretched to those datasets' lattice, which was relaxed at 800 eV. r²SCAN+rVV10, PBEsol and RPBE gave single points at those structures on the coarse mesh, stretched to each one's own lattice (for r²SCAN+rVV10 only to first order, by the pressure), and take r²SCAN's correction for the mesh and its force constants. Each relaxed its own gases and elements.", "search": "Each potential relaxed the guest from starts all over the crystal and within 2.8 Å of each vacancy, and shook the lowest forms. r²SCAN screened the unlike low ones by single points, and relaxed the likeliest. A lower form can be missed, and the guest meets no other defect or guest. Twenty random cases were searched again, harder and from another seed but with the same potentials. They gave no lower interstitial, and one trap that was 0.04 eV lower. ", "definitions": "A solution energy is that of putting one guest atom in the crystal, in the lowest form found, and is positive where that costs energy. It's static unless it has the zero-point energies, of the guest and the gas alone. At a vacancy the guest may take the empty site or lie beside it, and the removed atom joins the host. A binding energy is that gained when an interstitial guest meets a vacancy that is already there. A solubility is the guests per host atom in equilibrium with 1 bar of each named gas, for an ideal gas and guests that don't meet. Above about −2 it only says how far the guest's activity must fall for the solution to be dilute, and any compound that the guest forms with the host would cap it. Values at a temperature count the guest's own harmonic vibrations and its equivalent places, but not the host's vibrations, expansion, melting or changes of phase, which can be worth a decade or two. A relaxation volume is the defect's swelling of the crystal at a fixed shape: the rise in the cell's pressure times its volume, over the bulk modulus for an even scaling of the perfect crystal. A free crystal's can differ much where the crystal is anisotropic or its atoms shift under pressure, and a small one even in sign. The strain energy is roughly what the even swelling would release, and hasn't been taken off.", "known_errors": "The main method was set against measurements of B, C, N or O in metals, few of which are the metals of chips: 4 heats of solution were off by 35% on average (0.32 eV, at worst 0.76, and 1 too high), and their changes between hosts by 29%, with the right sign in 3 of the 3 large ones; 3 heats of solution under −2 eV were off by 3% on average (0.18 eV, at worst 0.25, and 2 too high), and their changes between hosts by 15%, with the right sign in 2 of the 2 large ones; 3 solubilities were off by 1.6 decades on average (at worst 1.6, and 1 too high). That missed our marks for the heats of solution. Any other quantity here is unchecked. In tests, a still finer mesh moved solution and binding energies by up to 0.07 eV (6%) in eight cases, harder datasets at 600 eV by up to 0.04 eV (1%) in six, and a self-consistent density moved five solution energies by up to 0.03 eV (1%). Seventeen metals' vacancies were within 3% of a second program's. The fine mesh's own correction can be 0.6 eV (20 to 60%), so the other methods, which borrow it, aren't wholly independent. The cell's size wasn't tested. Relaxation volumes come from the coarse mesh, and were up to 12% off for five interstitials, and probably about 20% for copper's vacancy, though one doubtful test gave 50%.", "host": {"name": "Mo", "structure": "body-centred cubic", "space_group": "Im-3m (229)", "r²SCAN lattice constants, Å": [3.156, 3.156, 3.156], "r²SCAN bulk modulus, under a uniform stretch with no relaxation, GPa": 270, "supercell": "108 sites, about 13 Å or more from their images"}, "forms": {"as an interstitial": {"solution energy, eV": {"from α-rhombohedral B": {"static": {"r²SCAN": 1.71, "r²SCAN+rVV10": 1.76, "PBEsol": 1.67, "RPBE": 1.53}}, "from B₂H₆, leaving H₂": {"static": {"r²SCAN": 1.84, "r²SCAN+rVV10": 1.79, "PBEsol": 1.72, "RPBE": 1.67}, "with zero-point energies": {"r²SCAN": 1.52, "r²SCAN+rVV10": 1.48, "PBEsol": 1.42, "RPBE": 1.37}}}, "agreement": "r²SCAN, r²SCAN+rVV10, PBEsol and RPBE put the static solution energy from α-rhombohedral B from 1.53 to 1.76 eV, a spread of 13% of r²SCAN's value.", "log₁₀ of the solubility in this form": {"under B₂H₆ and H₂": {"100 °C": {"r²SCAN": -16.8, "r²SCAN+rVV10": -16.2, "PBEsol": -15.4, "RPBE": -14.7}, "400 °C": {"r²SCAN": -6.9, "r²SCAN+rVV10": -6.5, "PBEsol": -6.1, "RPBE": -5.7}, "800 °C": {"r²SCAN": -2.1, "r²SCAN+rVV10": -1.9, "PBEsol": -1.7, "RPBE": -1.5}}}, "r²SCAN's lowest form": {"form": "The guest lies 1.58 Å from the nearest site, which is one of Mo.", "guest's nearest atoms' distances, Å": {"Mo": [1.99, 1.99, 2.2, 2.2, 2.2, 2.2]}, "guest's Bader charge, e": -1.01, "guest's Bader volume, Å³": 8.5, "quanta of the guest's vibrations, meV": [71, 71, 114], "relaxation volume, Å³": 9.5, "strain energy of the fixed cell, eV": 0.04, "atoms around the guest (x y z from it, Å)": "Mo 0.00 0.00 -1.99; Mo 0.00 0.00 1.99; Mo 1.56 -1.56 0.00; Mo -1.56 1.56 0.00; Mo -1.56 -1.56 0.00; Mo 1.56 1.56 0.00; Mo 0.00 3.15 1.60; Mo 3.15 0.00 1.60"}}, "at a vacancy": {"lone vacancy's formation energy, eV": {"r²SCAN": 3.09, "r²SCAN+rVV10": 3.22, "PBEsol": 2.96, "RPBE": 2.77}, "solution energy, with the making of the vacancy, eV": {"from α-rhombohedral B": {"static": {"r²SCAN": 2.12, "r²SCAN+rVV10": 2.14, "PBEsol": 1.89, "RPBE": 1.95}}, "from B₂H₆, leaving H₂": {"static": {"r²SCAN": 2.25, "r²SCAN+rVV10": 2.18, "PBEsol": 1.95, "RPBE": 2.09}, "with zero-point energies": {"r²SCAN": 1.85, "r²SCAN+rVV10": 1.77, "PBEsol": 1.55, "RPBE": 1.7}}}, "binding energy, eV": {"static": {"r²SCAN": 2.67, "r²SCAN+rVV10": 2.84, "PBEsol": 2.74, "RPBE": 2.35}, "with zero-point energies": {"r²SCAN": 2.76, "r²SCAN+rVV10": 2.93, "PBEsol": 2.83, "RPBE": 2.44}}, "agreement": "r²SCAN, r²SCAN+rVV10, PBEsol and RPBE put the static binding energy from 2.35 to 2.84 eV, a spread of 18% of r²SCAN's value.", "log₁₀ of the vacancies per host atom that would trap half of the guests": {"100 °C": {"r²SCAN": -38.2, "r²SCAN+rVV10": -40.5, "PBEsol": -39.1, "RPBE": -33.9}, "400 °C": {"r²SCAN": -21.9, "r²SCAN+rVV10": -23.2, "PBEsol": -22.4, "RPBE": -19.5}, "800 °C": {"r²SCAN": -14.4, "r²SCAN+rVV10": -15.2, "PBEsol": -14.7, "RPBE": -12.9}}, "log₁₀ of the solubility in this form, with vacancies in equilibrium": {"under B₂H₆ and H₂": {"100 °C": {"r²SCAN": -20.3, "r²SCAN+rVV10": -19.3, "PBEsol": -16.3, "RPBE": -18.3}, "400 °C": {"r²SCAN": -8.1, "r²SCAN+rVV10": -7.5, "PBEsol": -5.9, "RPBE": -7.0}, "800 °C": {"r²SCAN": -2.3, "r²SCAN+rVV10": -1.9, "PBEsol": -0.9, "RPBE": -1.6}}}, "in r²SCAN": {"form": "The guest is on a site of Mo, 0.53 Å from its centre.", "guest's nearest atoms' distances, Å": {"Mo": [2.44, 2.44, 2.44, 2.44, 2.6, 3.05, 3.05, 3.05, 3.05, 3.16, 3.16, 3.16, 3.16]}, "guest's Bader charge, e": -0.76, "guest's Bader volume, Å³": 12.3, "quanta of the guest's vibrations, meV": [24, 28, 28], "relaxation volume, Å³": -6.7, "strain energy of the fixed cell, eV": 0.02, "atoms around the guest (x y z from it, Å)": "Mo 1.04 -1.56 1.56; Mo 1.04 1.56 -1.56; Mo 1.04 -1.56 -1.56; Mo 1.04 1.56 1.56; Mo 2.60 0.00 0.00; Mo -2.10 -1.57 -1.57; Mo -2.10 1.57 1.57; Mo -2.10 -1.57 1.57; Mo -2.10 1.57 -1.57; Mo -0.54 -3.11 0.00; Mo -0.54 0.00 3.11; Mo -0.54 3.11 0.00; Mo -0.54 0.00 -3.11"}}}, "run_times": ["a perfect crystal, relaxed in r²SCAN in VASP, 4 runs (1 to 12 atoms): 62 to 417 s each on 32 vCPUs (AMD EPYC, Intel Xeon).", "a perfect crystal, relaxed in PBEsol in VASP, 3 runs (1 to 12 atoms): 40 to 209 s each on 32 vCPUs (AMD EPYC, Intel Xeon).", "a perfect crystal, relaxed in RPBE in VASP, 3 runs (1 to 12 atoms): 36 to 324 s each on 32 vCPUs (AMD EPYC).", "a perfect crystal, relaxed in r²SCAN+rVV10 in VASP, 3 runs (1 to 12 atoms): 50 to 400 s each on 32 vCPUs (AMD EPYC, Intel Xeon).", "a reference gas, relaxed in r²SCAN in VASP, with its vibrations, 2 runs (2 to 8 atoms): 197 to 926 s each on 16 vCPUs (AMD EPYC).", "a reference gas, relaxed in PBEsol in VASP, with its vibrations, 2 runs (2 to 8 atoms): 195 to 347 s each on 16 vCPUs (AMD EPYC).", "a reference gas, relaxed in RPBE in VASP, with its vibrations, 2 runs (2 to 8 atoms): 90 to 338 s each on 16 vCPUs (AMD EPYC).", "a reference gas, relaxed in r²SCAN+rVV10 in VASP, with its vibrations, 2 runs (2 to 8 atoms): 550 to 2,376 s each on 16 vCPUs (AMD EPYC).", "single points in r²SCAN and r²SCAN+rVV10 in VASP, with Bader charges by critic2, and r²SCAN's levels on the fine mesh, 5 runs (107 to 109 atoms): 5,553 to 8,384 s each on 32 vCPUs (AMD EPYC, Intel Xeon).", "a PBEsol single point in VASP, on the coarse mesh, 5 runs (107 to 109 atoms): 889 to 1,900 s each on 16 vCPUs (AMD EPYC, Intel Xeon).", "a RPBE single point in VASP, on the coarse mesh, 5 runs (107 to 109 atoms): 1,213 to 2,016 s each on 16 vCPUs (AMD EPYC, Intel Xeon).", "a search for forms and paths with the learned potential PET-OMat-S 1.0, which only proposes structures (109 atoms): 231 s on 8 vCPUs (Intel Xeon).", "a search for forms and paths with the learned potential PET-MAD-S 1.6, which only proposes structures (109 atoms): 376 s on 8 vCPUs (AMD EPYC).", "the choice of the next runs, with any further paths from the learned potential PET-OMat-S 1.0, 3 runs: 2 s each on 4 vCPUs (AMD EPYC, Intel Xeon).", "a r²SCAN single point in VASP, to screen a proposed structure, 10 runs (107 to 109 atoms): 1,066 to 2,061 s each on 16 vCPUs (AMD EPYC, Intel Xeon).", "a r²SCAN relaxation in VASP, with the guest's force constants, 4 runs (108 to 109 atoms): 4,011 to 12,447 s each on 32 vCPUs (AMD EPYC, Intel Xeon).", "a r²SCAN search for a saddle in VASP, with the guest's force constants and a descent to its ends (109 atoms): 8,014 s on 32 vCPUs (AMD EPYC).", "PBEsol single points in VASP, with and without spin, 3 runs (108 to 109 atoms): 3,253 to 4,377 s each on 16 vCPUs (AMD EPYC).", "a search for single sites' forms with the learned potential PET-MAD-S 1.6, which only proposes structures (107 atoms): 190 s on 4 vCPUs (AMD EPYC).", "a search for single sites' forms with the learned potential PET-OMat-S 1.0, which only proposes structures (107 atoms): 145 s on 4 vCPUs (AMD EPYC).", "a r²SCAN relaxation in VASP (107 atoms): 2,595 s on 32 vCPUs (AMD EPYC).", "a search for the guest's forms at a vacancy with the learned potential PET-OMat-S 1.0, which only proposes structures (108 atoms): 94 s on 8 vCPUs (Intel Xeon).", "a search for the guest's forms at a vacancy with the learned potential PET-MAD-S 1.6, which only proposes structures (108 atoms): 237 s on 8 vCPUs (AMD EPYC)."]}